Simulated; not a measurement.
{"property": "cleavage with guests", "host": "TiN", "host_structure": "rock-salt", "plane": "(1 0 0)", "guest": "Ru on Ti sites", "coverage": "2.79 per nm², which is 1 in 4 of the plane's own cells", "series": ["The cleavage of rock-salt TiN on (1 0 0), with guests on Ti sites, 1 in 4 cells", "The cleavage of rock-salt TiN on (1 0 0), with Ru on Ti sites"], "definition": "The guests lie in an ordered sheet at the cut. The work of separation is the energy to part the crystal at a cut, per unit area, and so is the sum of the two new faces' energies. The rigid one moves the two sides apart with no atom relaxed, and the traction is its slope with the opening. The relaxed work's change for each guest is the guest's energy on the new face less that in the crystal, which is the segregation energy in Rice and Wang's theory of embrittlement. A negative one weakens the crystal. The number of guests is fixed, as in a fast fracture, and every cell is neutral. The relaxed work takes them from their lowest form in the crystal to their lowest on a face, and the rigid one parts the crystal as it has relaxed around them. The rigid values are those of one cut. The cut one layer further along, or one that leaves the guests on the other half, can be weaker. Other defects of the same atoms in the crystal, such as an interstitial guest beside a vacancy, weren't searched, and may be lower. The z axis is the plane's normal, so a slab's upper face is (1 0 0).", "method": "r²SCAN in VASP 6.6.1 (a patched build), on 48 sites that are 12.7 Å thick, in a cell of 5.98 × 5.98 Å, with about 12.5 Å of vacuum once they're apart. The learned potential PET-MAD ranked the plane's cuts, of which r²SCAN's lowest was taken, and searched the clean faces for a reconstruction in this cell. It then relaxed the guest from the faces' outermost Ti sites, and from each sort of Ti site in the crystal, in 22 relaxations. r²SCAN relaxed the lowest forms, and every value and structure here is DFT's. In the crystal the plane's lattice and the cell's lean were held, and its height relaxed on the coarser mesh, so the traction at no opening isn't quite zero. Moments were tried with the guest in the crystal and on a face. In the guest's relaxations, the host's own atoms were given moments only on a face whose clean form has some. Proposed forms in which a layer peels off were left out, since in a metastable crystal they begin another phase. So were clean faces on which the search's heat or hard shakes had put an atom on another element's site, or sunk one metal below another, which takes diffusion. The slab's middle, with 16 of its atoms, was held as in the crystal. The rest was relaxed on 16 k-points, and the energy is on 49 k-points, with Methfessel–Paxton smearing of 0.2 eV and, where its faces differ, a dipole correction. A relaxation had that only if the slab has a gap and its two vacuum levels differ by over 1 eV. The closed cell has the same points in the plane, and its cut was opened by lengthening its third vector, with fewer points along that as it opens, which can move the curve's tail by up to 3% of the work. All values are from plane waves to 600 eV and the PAW datasets Ti_sv_GW, N_GW_new and Ru_sv_GW. Stresses were corrected for the basis's Pulay stress. Moments, parallel on each face, were tried on any d elements among the atoms that lose bonds, and then also on any C or N that loses about three or more. A magnetic state is given if it's over 4 meV lower, so where moments are just setting in, a traction can be too high by a few per cent of the peak. PBEsol, RPBE and r²SCAN+rVV10 repeated the key energies, and the traction at r²SCAN's peak, as single points on its structures, strained to their own lattices, but for r²SCAN+rVV10, which is on r²SCAN's. The other functionals had the starting moments of r²SCAN's magnetic states, and tried no others. Bader's charges are from critic2. Neighbours are listed out to 2.58 Å, or to 1.22 times the nearest one's distance if that is more, and gaps are those on the k-mesh. There is no spin–orbit coupling, zero-point motion or temperature.", "known_errors": "Values of this sort haven't been checked against measurements. In a few tests, a finer k-mesh, a thicker slab or single points in a second code, our DFT code, moved a guest's change in the relaxed work by about 0.01 eV, or under 1% of its cell's work. A harder search of 9 random cases moved none by over 0.01 eV. Those forms are included, but a face, or a guest on a site, may have a lower one too. The changes in the rigid work and the traction depend far more on the guest's form, and on how it lies to the cut: with N in AlN, two equally low forms give the first as 0.0 and −1.0 eV. ", "doubts": ["Some of these results are doubtful; see the notes after them."], "change_in_the_relaxed_work_eV_per_guest": {"r2SCAN": -0.51, "PBEsol": -0.4, "RPBE": -0.46, "r2SCAN+rVV10": -0.48}, "agreement_on_that_change": "The methods agree on the sign. They span 0.11 eV, or 24% of their mean size.", "change_in_the_relaxed_work_percent": {"r2SCAN": -7.7, "PBEsol": -6.1, "RPBE": -9.9, "r2SCAN+rVV10": -6.0}, "change_in_the_rigid_work_eV_per_guest": {"r2SCAN": -0.76, "PBEsol": -0.73, "RPBE": -0.76, "r2SCAN+rVV10": -0.73}, "change_in_the_peak_traction_percent": {"r2SCAN": -4.3, "PBEsol": -5.0, "RPBE": -6.6, "r2SCAN+rVV10": -3.9}, "agreement_on_the_traction's_change": "The methods agree on the sign. They span 2.7 percentage points, or 55% of their mean size.", "relaxed_work_of_separation_J_per_m2": {"with_guests": {"r2SCAN": 2.73, "PBEsol": 2.8, "RPBE": 1.842, "r2SCAN+rVV10": 3.36}, "clean": {"r2SCAN": 2.96, "PBEsol": 2.98, "RPBE": 2.04, "r2SCAN+rVV10": 3.58}}, "peak_traction_GPa": {"with_guests": {"r2SCAN": 30.7, "PBEsol": 31.9, "RPBE": 25.2, "r2SCAN+rVV10": 32.6}, "clean": {"r2SCAN": 32.0, "PBEsol": 33.5, "RPBE": 26.9, "r2SCAN+rVV10": 34.0}}, "cut": {"bonds_broken_in_the_cell": "8 Ti–N of 2.12 Å", "outermost_atoms": "4 Ti + 4 N on both faces", "gap_between_its_atomic_planes_ang": 2.12}, "perfect_crystal_r2SCAN": {"space_group": "Fm-3m (225)", "conventional_cell_to_which_the_indices_refer": {"a_ang": 4.231}, "atoms": [{"element": "Ti", "neighbours_ang": "6 N at 2.116", "bader_charge_e": 1.83}, {"element": "N", "neighbours_ang": "6 Ti at 2.116", "bader_charge_e": -1.83}]}, "guest_in_the_crystal_r2SCAN": {"distance_from_the_cut's_middle_ang": 1.07, "neighbours_ang": "6 N at 2.153", "bader_charge_e": 0.99, "expansion_along_the_normal_on_the_coarser_mesh_ang": 0.03, "that_on_the_finer_mesh_estimated_from_its_remaining_stress_ang": 0.01, "starts_on_the_coarser_mesh": [{"start": "one of the search's", "ended": "as the one given"}], "structure": {"cell_ang": [[5.984, 0.0, 0.0], [0.0, 5.984, 0.0], [0.0, 0.0, 12.723]], "atoms_ang": ["Ti 2.979 2.979 1.073", "N -1.496 1.496 1.043", "Ti 4.488 4.488 3.245", "N -0.002 2.994 3.185", "Ti 5.987 5.987 5.301", "N 1.496 4.488 5.301", "Ti 7.480 7.480 7.429", "N 2.994 5.982 7.418", "Ti 8.963 8.963 9.529", "N 4.488 7.480 9.559", "N 6.010 8.951 11.662", "Ti 2.979 5.998 1.073", "N -1.496 4.488 1.095", "Ti 4.488 7.480 3.146", "N -0.002 5.982 3.185", "Ti 5.987 8.974 5.301", "N 1.496 7.480 5.301", "Ti 7.480 10.472 7.456", "N 2.994 8.978 7.418", "Ti 8.963 11.982 9.529", "N 4.488 10.472 9.507", "Ti 10.472 13.464 11.662", "N 6.010 11.994 11.662", "Ti 5.998 2.979 1.073", "N 1.496 1.496 1.050", "Ti 7.480 4.488 3.146", "N 2.994 2.994 3.185", "Ti 8.974 5.987 5.301", "N 4.488 4.488 5.301", "Ti 10.472 7.480 7.456", "N 5.982 5.982 7.418", "Ti 11.982 8.963 9.529", "N 7.480 7.480 9.552", "Ti 13.464 10.472 11.662", "N 8.951 8.951 11.662", "Ti 5.998 5.998 1.073", "N 1.496 4.488 1.043", "Ti 7.480 7.480 3.174", "N 2.994 5.982 3.185", "Ti 8.974 8.974 5.301", "N 4.488 7.480 5.301", "Ti 10.472 10.472 7.357", "N 5.982 8.978 7.418", "Ti 11.982 11.982 9.529", "N 7.480 10.472 9.559", "Ti 13.464 13.464 11.662", "N 8.951 11.994 11.662", "Ru 10.472 10.472 11.662"]}}, "guest_on_a_face_r2SCAN": {"face": "upper", "height_over_the_host's_outermost_atom_ang": -0.13, "neighbours_ang": "1 N at 2.167, 4 N at 2.186", "bader_charge_e": 0.78, "moment_muB": 0.72, "work_function_eV": {"upper_face": 3.24, "lower_face": 2.76}, "moment_muB_per_cell": 0.98, "starts_on_the_coarser_mesh": [{"start": "one of the search's", "energy_eV": 0.13, "face": "upper", "height_over_the_host's_outermost_atom_ang": -0.19, "neighbours_ang": "1 N at 2.077, 4 N at 2.189"}, {"start": "a trial of moments", "ended": "as the one given"}], "structure": {"cell_ang": [[5.984, 0.0, 0.0], [0.0, 5.984, 0.0], [0.0, 0.0, 23.1]], "atoms_ang": ["Ti 2.991 2.990 6.368", "N -1.496 1.495 6.185", "Ti 4.488 4.487 8.421", "N 0.000 2.991 8.352", "Ti 5.984 5.983 10.481", "N 1.496 4.487 10.481", "Ti 7.480 7.479 12.597", "N 2.992 5.983 12.597", "Ti 9.005 9.004 14.727", "N 4.488 7.479 14.747", "N 6.031 8.928 16.885", "Ti 2.991 5.984 6.368", "N -1.496 4.487 6.222", "Ti 4.488 7.479 8.348", "N 0.000 5.983 8.352", "Ti 5.984 8.975 10.481", "N 1.496 7.479 10.481", "Ti 7.480 10.471 12.597", "N 2.992 8.975 12.597", "Ti 9.005 11.939 14.727", "N 4.488 10.471 14.592", "Ti 10.472 13.463 16.725", "N 6.031 12.014 16.885", "Ti 5.985 2.990 6.368", "N 1.496 1.495 6.221", "Ti 7.480 4.487 8.348", "N 2.992 2.991 8.352", "Ti 8.976 5.983 10.481", "N 4.488 4.487 10.481", "Ti 10.472 7.479 12.597", "N 5.984 5.983 12.597", "Ti 11.940 9.004 14.727", "N 7.480 7.479 14.746", "Ti 13.464 10.471 16.725", "N 8.929 8.928 16.885", "Ti 5.985 5.984 6.368", "N 1.496 4.487 6.185", "Ti 7.480 7.479 8.426", "N 2.992 5.983 8.352", "Ti 8.976 8.975 10.481", "N 4.488 7.479 10.481", "Ti 10.472 10.471 12.597", "N 5.984 8.975 12.597", "Ti 11.940 11.939 14.727", "N 7.480 10.471 14.747", "Ti 13.464 13.463 16.737", "N 8.929 12.014 16.885", "Ru 10.472 10.471 16.760"]}}, "clean_slab_r2SCAN": {"work_function_eV": 2.76, "largest_move_from_the_crystal's_sites_ang": 0.13}, "rigid_opening_with_guests_r2SCAN": {"columns": ["opening_ang", "energy_J_per_m2", "traction_GPa", "largest_moment_muB"], "rows": ["0 | 0.0 | -0.05 | –", "0.25 | 0.458 | 28.7 | –", "0.37 | 0.819 | 30.7 | –", "0.45 | 1.064 | 30.1 | –", "0.65 | 1.619 | 24.7 | –", "0.9 | 2.124 | 16.5 | 0.5", "1.4 | 2.692 | 7.15 | 0.5", "2.2 | 3.04 | 2.5 | 0.52", "apart | 3.3 | – | 0.64"]}, "rigid_opening_clean_r2SCAN": {"columns": ["opening_ang", "energy_J_per_m2", "traction_GPa"], "rows": ["0 | 0.0 | -0.44", "0.25 | 0.461 | 29.4", "0.38 | 0.867 | 32.0", "0.45 | 1.091 | 31.7", "0.65 | 1.693 | 27.5", "0.9 | 2.293 | 19.7", "1.4 | 2.967 | 8.1", "2.2 | 3.341 | 2.48", "apart | 3.642 | –"]}, "notes_on_the_results": {"doubts": ["With the guest, the forces on the slab's held middle reach 1.3 eV/Å, so a thicker slab may give a lower change."]}, "run_times": ["r²SCAN relaxation of the crystal, in VASP (2 atoms): 165 s on 16 vCPUs (AMD EPYC).", "a search of cuts and their faces on the learned potential PET-MAD (12 atoms): 107 s on 16 vCPUs (AMD EPYC).", "r²SCAN relaxation of a slab, in VASP (12 atoms): 545 s on 16 vCPUs (AMD EPYC).", "r²SCAN trial of moments, in VASP (12 atoms): 229 s on 16 vCPUs (AMD EPYC).", "r²SCAN relaxation of a slab, from a shake, in VASP (12 atoms): 554 s on 16 vCPUs (AMD EPYC).", "a search of faces in a wider cell on the learned potential PET-MAD (48 atoms): 321 s on 16 vCPUs (Intel Xeon).", "r²SCAN relaxation of a slab, in VASP, 3 runs (48 atoms): 872 to 7,386 s each on 32 vCPUs (AMD EPYC, Intel Xeon).", "r²SCAN trial of moments, in VASP, 2 runs (48 atoms): 2,449 to 2,913 s each on 32 vCPUs (AMD EPYC, Intel Xeon).", "r²SCAN relaxation of a slab, from a shake, in VASP (48 atoms): 5,704 s on 32 vCPUs (AMD EPYC).", "a search of a guest's sites on the learned potential PET-MAD (48 atoms): 97 s on 16 vCPUs (AMD EPYC).", "r²SCAN single point of the closed cell, in VASP, 3 runs (48 atoms): 550 to 1,145 s each on 32 vCPUs (AMD EPYC, Intel Xeon).", "r²SCAN single point of a slab, in VASP, 4 runs (48 atoms): 1,246 to 4,671 s each on 32 vCPUs (AMD EPYC, Intel Xeon).", "r²SCAN single point of a partly opened cut, in VASP, 14 runs (48 atoms): 1,001 to 4,274 s each on 32 vCPUs (AMD EPYC, Intel Xeon).", "PBEsol relaxation of the crystal, in VASP (2 atoms): 27 s on 16 vCPUs (AMD EPYC).", "PBEsol single point of the closed cell, in VASP, 2 runs (48 atoms): 704 to 740 s each on 32 vCPUs (AMD EPYC).", "PBEsol single point of a slab, in VASP, 6 runs (48 atoms): 696 to 4,119 s each on 32 vCPUs (AMD EPYC, Intel Xeon).", "PBEsol single point of a partly opened cut, in VASP, 2 runs (48 atoms): 617 to 645 s each on 32 vCPUs (AMD EPYC, Intel Xeon).", "RPBE relaxation of the crystal, in VASP (2 atoms): 20 s on 16 vCPUs (AMD EPYC).", "RPBE single point of the closed cell, in VASP, 2 runs (48 atoms): 833 to 935 s each on 32 vCPUs (AMD EPYC).", "RPBE single point of a slab, in VASP, 4 runs (48 atoms): 942 to 2,398 s each on 32 vCPUs (AMD EPYC).", "RPBE single point of a partly opened cut, in VASP, 2 runs (48 atoms): 793 to 990 s each on 32 vCPUs (AMD EPYC).", "r²SCAN+rVV10 single point of the closed cell, in VASP, 2 runs (48 atoms): 923 to 1,061 s each on 32 vCPUs (AMD EPYC).", "r²SCAN+rVV10 single point of a slab, in VASP, 4 runs (48 atoms): 1,050 to 4,825 s each on 32 vCPUs (AMD EPYC, Intel Xeon).", "r²SCAN+rVV10 single point of a partly opened cut, in VASP, 2 runs (48 atoms): 1,449 to 1,867 s each on 32 vCPUs (AMD EPYC).", "r²SCAN relaxation of the crystal with its guest, in VASP (48 atoms): 2,570 s on 32 vCPUs (AMD EPYC)."]}